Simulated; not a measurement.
{"series": "Adsorption of the compounds MCp2 on a free monolayer of WSe₂", "what_changes": "the central atom M", "about": "These values are gathered from the members' own records, and the series may have further members that aren't given here. A pair of members is compared in the methods that have both. The methods disagree on it if two put it in opposite orders, each by more than any stated margin, and it's otherwise too close to tell if one is within that margin. Signs are counted likewise. A percentage is null where the mean size is within the margin. Agreement between methods doesn't show that they're right.", "quantities": [{"quantity": "adsorption energy, in eV", "methods_and_checks": ["Plane-wave PAW DFT, with one adsorbate in a periodic slab's cell. A learned potential proposed the poses, r²SCAN+rVV10 relaxed the best, and the other functionals took its lowest structure, which they relaxed again on metals and left as it was elsewhere, so another form may be lower in them. Each value is for the lowest structure found in which the adsorbate stays whole, counted from the clean slab and the free adsorbate, and is negative for binding. A member that reacted in every start, or in effect in its lowest structure, is missing. Reactions weren't searched for and no barrier was calculated, so a member with no remark on a lower product may be only metastable too. Members can also differ in their cell, as each one's coverage shows, and unlike surfaces in their slab's thickness and in how fully they're ended."], "members": [{"member": "MgCp2", "note": "0.7 per nm²; no bond to the surface; its class is unchecked against measurements", "r²SCAN+rVV10": -0.51, "rev-vdW-DF2": -0.46, "RPBE-D3": -0.51, "HSE06-D3": -0.7, "ωB97M-V": -0.62}, {"member": "CoCp2", "note": "0.7 per nm²; no bond to the surface; its class is unchecked against measurements; its own record has a doubt", "r²SCAN+rVV10": -0.5, "rev-vdW-DF2": -0.5, "RPBE-D3": -0.6, "HSE06-D3": -0.69}, {"member": "RuCp2", "note": "0.7 per nm²; no bond to the surface; its class is unchecked against measurements", "r²SCAN+rVV10": -0.47, "rev-vdW-DF2": -0.42, "RPBE-D3": -0.58, "HSE06-D3": -0.75, "ωB97M-V": -0.58}], "agreement": {"margin": 0.05, "all methods": {"on_each_member's_sign": {"agree": 3, "disagree": 0}, "on_each_pair's_order": {"agree": 0, "disagree": 1, "too_close_to_tell": 2}}, "rev-vdW-DF2 against r²SCAN+rVV10": {"on_each_member's_sign": {"agree": 3, "disagree": 0}, "on_each_pair's_order": {"agree": 0, "disagree": 0, "too_close_to_tell": 3}, "mean_difference": 0.0333, "mean_absolute_difference_as_percent_of_the_mean_size": 6.8, "mean_absolute_difference_in_changes_between_members_as_percent_of_their_mean_size": null}, "RPBE-D3 against r²SCAN+rVV10": {"on_each_member's_sign": {"agree": 3, "disagree": 0}, "on_each_pair's_order": {"agree": 0, "disagree": 0, "too_close_to_tell": 3}, "mean_difference": -0.07, "mean_absolute_difference_as_percent_of_the_mean_size": 14.2, "mean_absolute_difference_in_changes_between_members_as_percent_of_their_mean_size": null}, "HSE06-D3 against r²SCAN+rVV10": {"on_each_member's_sign": {"agree": 3, "disagree": 0}, "on_each_pair's_order": {"agree": 0, "disagree": 0, "too_close_to_tell": 3}, "mean_difference": -0.22, "mean_absolute_difference_as_percent_of_the_mean_size": 44.6, "mean_absolute_difference_in_changes_between_members_as_percent_of_their_mean_size": null}, "ωB97M-V against r²SCAN+rVV10": {"on_each_member's_sign": {"agree": 2, "disagree": 0}, "on_each_pair's_order": {"agree": 0, "disagree": 0, "too_close_to_tell": 1}, "mean_difference": -0.11, "mean_absolute_difference_as_percent_of_the_mean_size": 22.4, "mean_absolute_difference_in_changes_between_members_as_percent_of_their_mean_size": null}}}]}